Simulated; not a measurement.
{"formula": "Ca5Bi6O8Br12", "space_group": "Immm", "property": "Bader charges", "method": {"name": "r²SCAN, with Bader's analysis of the density", "program": "our DFT code", "known_error": "In our tests on over 100 crystals, our DFT code's and VASP's mean charges of an element differed by 0.01 e in the median, and by about 0.3 e at most, in perchlorates, where our DFT code's match a calculation with all the electrons."}, "notes": ["Sites are numbered by element in the order of the structure's list, and are given only where an element's atoms differ by 0.05 e or more.", "A Bader charge is not an oxidation state: in a salt it's usually smaller, and in an alloy it also counts how the atoms share the space.", "Our own script averages the atoms' charges, and gives any maximum of the density on a bond between two like atoms of a non-metal or metalloid to those atoms.", "The values leave out spin–orbit coupling.", "The remaining notes are on the crystal's structure and ground state.", "The gap in r²SCAN is typically 20 to 30% too narrow, by our tests.", "With spin–orbit coupling a gap in r²SCAN is usually too narrow, so it needn't be nearer the real one than the gap without."], "caution": "The crystal's structure or ground state is in some doubt; see the notes after the results.", "values": {"mean_charges_e": {"Ca": 1.58, "Bi": 1.88, "O": -1.27, "Br": -0.75}, "charges_of_unlike_sites_e": {"Ca1": 1.55, "Ca2": 1.56, "Ca3": 1.62, "Br1": -0.8, "Br2": -0.75, "Br3": -0.77, "Br4": -0.78, "Br5": -0.67, "Br6": -0.76}, "mean_basin_volumes_Å3": {"Ca": 13.2, "Bi": 20.0, "O": 13.2, "Br": 37.3}}, "structure": {"cell": {"a": 5.662, "b": 11.312, "c": 23.133}, "sites": [["Ca", "2a", 0, 0, 0], ["Ca", "4h", 0, 0.2358, 0.5], ["Ca", "4j", 0.5, 0, 0.197], ["Bi", "4i", 0, 0, 0.2981], ["Bi", "8l", 0, 0.2567, 0.2006], ["O", "16o", 0.2426, 0.1281, 0.2493], ["Br", "2b", 0, 0.5, 0.5], ["Br", "2c", 0.5, 0.5, 0], ["Br", "4g", 0, 0.2484, 0], ["Br", "4i", 0, 0, 0.1256], ["Br", "4j", 0.5, 0, 0.3698], ["Br", "8l", 0, 0.2638, 0.3755]], "relaxed_in": "r²SCAN", "starting_structure": "a guess, made by putting other elements into another crystal's structure, and relaxing or resizing it with learned potentials"}, "ground_state": {"method": "r²SCAN", "program": "our DFT code", "energy_above_hull_meV_per_atom": 0, "magnetic_order": "none"}, "notes_on_the_results": {"notes": ["The remaining notes are on the crystal's structure and ground state.", "The ground state's band edges weren't searched for again with spin–orbit coupling, so its gap with that may be too wide."]}, "run_times": {"this_property": ["Our DFT code, r²SCAN single point with Bader charges (31 atoms, 60 k-points): 25 s on 16 vCPUs (Intel Xeon)."]}}